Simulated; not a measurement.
{"formula": "SrPt2S4", "space_group": "P2_1/m", "property": "Bader charges", "method": {"name": "r²SCAN, with Bader's analysis of the density", "program": "our DFT code", "known_error": "In our tests on over 100 crystals, our DFT code's and VASP's mean charges of an element differed by 0.01 e in the median, and by about 0.3 e at most, in perchlorates, where our DFT code's match a calculation with all the electrons."}, "notes": ["Sites are numbered by element in the order of the structure's list, and are given only where an element's atoms differ by 0.05 e or more.", "A Bader charge is not an oxidation state: in a salt it's usually smaller, and in an alloy it also counts how the atoms share the space.", "Our own script averages the atoms' charges, and gives any maximum of the density on a bond between two like atoms of a non-metal or metalloid to those atoms.", "The values leave out spin–orbit coupling.", "The remaining notes are on the crystal's structure and ground state.", "The gap in r²SCAN is typically 20 to 30% too narrow, by our tests."], "structure": {"cell": {"a": 6.748, "b": 6.879, "c": 6.829, "beta": 107.94}, "sites": [["Sr", "2e", 0.294, 0.25, 0.5018], ["Pt", "2a", 0, 0, 0], ["Pt", "2e", 0.5105, 0.25, 0.0013], ["S", "2e", 0.0232, 0.25, 0.7789], ["S", "2e", 0.7966, 0.25, 0.4902], ["S", "4f", 0.3602, 0.0075, 0.1449]], "relaxed_in": "r²SCAN", "starting_structure": "a guess, made by putting other elements into a known structure and scaling its cell"}, "values": {"mean_charges_e": {"Sr": 1.59, "Pt": 0.21, "S": -0.5}, "charges_of_unlike_sites_e": {"S1": -0.28, "S2": -0.65, "S3": -0.54}, "mean_basin_volumes_Å3": {"Sr": 19.8, "Pt": 21.2, "S": 22.2}}, "ground_state": {"method": "r²SCAN", "program": "our DFT code", "energy_above_hull_meV_per_atom": 80, "magnetic_order": "none"}, "run_times": {"this_property": ["Our DFT code, r²SCAN single point with Bader charges (14 atoms, 150 k-points): 11 s on 16 vCPUs (AMD EPYC)."]}}